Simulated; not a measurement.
{"material": "Cmc2₁ Sr₂Nb₂O₇(010) on Pnnm FeSe₂(101)", "family": "junctions of semiconductors and insulators", "design": {"substrate": "FeSe2", "film": "Sr2Nb2O7", "fit": 1}, "method": "One abrupt interface between two stoichiometric slabs in vacuum, at 0 K, with the film strained to the substrate. Indices are on the axes of each space group's standard setting. Each crystal was relaxed beforehand in r²SCAN+rVV10 in VASP. The learned potential PET-MAD ranked its faces and endings, and with D3 chose the arrangement, and but for magnetic metals and some other magnets set the film's thinning and inner displacements and each slab's far face, which DFT holds as they are. r²SCAN+rVV10 in our DFT code (PAW, 480 eV, dipole correction) relaxed up to 6 Å on each side of the interface, and the same atoms of each slab alone, for up to three pairs of endings. The values are those of the pair with the highest work of separation less the cost of its two cuts, which is the potential's less what the bare slabs gain in DFT. Band edges are those of the unstrained bulk crystals in HSE06, plus any spin–orbit shift, lined up by the atoms' potentials in each slab's middle, and followed to the interface along any field there. The spin–orbit shifts of FeSe₂ and Sr₂Nb₂O₇ are from r²SCAN in VASP. For Sr₂Nb₂O₇, VASP's first run ended with a residual of over 0.02 in its density, so the shifts are a second's, which left the kinetic energy's density unmixed.", "check_against_measurements": {"summary": "The valence offsets were compared with published measurements on 103 pairs, whatever face was measured, and the conduction offsets on 40, many of them derived from measured gaps. They were 0.91 and 0.93 eV off (root mean square). Half of the valence offsets were within 0.38 eV, but 19 missed by over 1 eV, and the worst by 3.9 eV. Sorted afterwards, those with a face that is said to be made neutral by a partly filled plane, or with a warning of a field, did no better than predicting no change, and those with a gap of over 6 eV were about 1.2 eV off. The work and the dipole are unchecked. About a fifth of the library was added after this comparison: most of its magnets, ordered alloys and semimetals, every crystal of over 24 atoms, and those with Pr, Nd or a noble gas.", "properties": {"valence offset": {"bar": "missed, with a mean error in a change of 0.92 eV, against a bar of 0.35 and 1.76 for predicting no change", "least_change_taken_as_resolved": "0.95 eV"}, "conduction offset": {"bar": "missed, with a mean error in a change of 0.70 eV, against a bar of 0.35 and 1.42 for predicting no change", "least_change_taken_as_resolved": "0.95 eV"}}}, "known_limit": "Our DFT code often warns that a k-mesh, which is shifted off Γ, lacks the crystal's symmetry. For 107 bulk crystals with that warning, the HSE06 gaps were within 0.1 eV of VASP's. Its effect on the slabs is untested.", "warnings": ["Nothing tests how far the two crystals would react in time, or whether this interface could be grown. Other faces, endings or oxygen contents can give very different values."], "caution": "Some of these results are doubtful; see the notes after them.", "substrate": {"formula": "FeSe2", "space_group": "Pnnm", "lattice_lengths_A": [4.77, 5.745, 3.572], "face": "(101)", "cells_in_the_ending": 1, "outer_planes_before_relaxing": "Se₂, Fe₂ at 0.6 Å, Se₂ at 1.2 Å, Se₂ at 2.9 Å", "on_the_relaxed_bare_face": "each element's outermost atom lies at a depth of 0.0 Å for Se and 0.7 Å for Fe", "hse06_gap_eV": 1.55, "r2scan_rvv10_gap_without_spin_orbit_coupling_eV": 0.79, "spin_orbit_coupling_included": true, "bare_ionisation_energy_eV": 5.48, "bare_electron_affinity_eV": 3.92}, "film": {"formula": "Sr2Nb2O7", "space_group": "Cmc2_1", "lattice_lengths_A": [3.961, 26.652, 5.713], "face": "(010)", "cells_in_the_ending": 1, "outer_planes_before_relaxing": "SrO, O at 0.4 Å, Nb at 1.4 Å, O at 1.7 Å", "on_the_relaxed_bare_face": "each element's outermost atom lies at a depth of 0.0 Å for O, 0.7 Å for Sr and 1.3 Å for Nb", "note": "The lattice lengths are the unstrained crystal's, and the bare levels the strained film's.", "hse06_gap_eV": 4.16, "r2scan_rvv10_gap_without_spin_orbit_coupling_eV": 3.18, "spin_orbit_coupling_included": true, "bare_ionisation_energy_eV": 7.7, "bare_electron_affinity_eV": 3.54}, "fit": "3 cells of Sr₂Nb₂O₇(010) on 2 of FeSe₂(101), with [001] along [010], in 68.5 Å² and 228 atoms; the film is strained by +0.6% and +0.3% in the plane and −0.1% along its normal", "values": {"valence_offset_eV": -2.2, "conduction_offset_eV": 0.41, "work_of_separation_J_per_m2": 0.38, "shortest_distance_across_A": 3.05, "interface_dipole_eV": 0.03, "alignment": "straddling (type I), with the lower conduction edge in FeSe₂ and the higher valence edge in FeSe₂"}, "standard_errors": {}, "definitions": {"valence_offset_eV": "The film's valence edge less the substrate's.", "conduction_offset_eV": "The film's conduction edge less the substrate's.", "work_of_separation_J_per_m2": "The energy to part the interface into two relaxed slabs, with the film still strained.", "shortest_distance_across_A": "The shortest distance between an atom of the substrate and one of the film.", "interface_dipole_eV": "How far joining raises the film's levels against the substrate's, from where a common vacuum level puts them."}, "search": ["the learned potential PET-MAD, with D3's dispersion, relaxed 32 placings, and has a work of separation of 0.39 J/m² for this one", "FeSe₂ ends, before relaxing and in one cell of its face, in Se₂, Fe₂ at 0.6 Å, Se₂ at 1.2 Å, Se₂ at 2.9 Å", "Sr₂Nb₂O₇ ends, before relaxing and in one cell of its face, in SrO, O at 0.4 Å, Nb at 1.4 Å, O at 1.7 Å"], "other_endings": [], "bonding": "shortest distance across 3.05 Å (O–Se, the film's atom first); contacts within 1.17 times their covalent radii and 0.7 Å of both atoms' shortest: Sr–Se 4.4 per nm² at 3.31–3.67 Å", "structure": {"cell_A": [[5.745, 0.0, 0.0], [0.0, 11.919, 0.0], [0.0, 0.0, 61.44]], "symbols": "Se Se Fe Fe Se Se Se Se Fe Fe Se Se Se Se Fe Fe Se Se Se Se Fe Fe Se Se Se Se Fe Fe Se Se Se Se Fe Fe Se Se Se Se Fe Fe Se Se Se Se Fe Fe Se Se Se Se Fe Fe Se Se Se Se Fe Fe Se Se Se Se Fe Fe Se Se Se Se Fe Fe Se Se Se Se Fe Fe Se Se Se Se Fe Fe Se Se Se Se Fe Fe Se Se Se Se Fe Fe Se Se O Sr O Nb O O O Nb Sr O O O O Sr Nb O O O Nb O Sr O O Sr O Nb O O O Nb Sr O O O O Sr Nb O O O Nb O Sr O O Sr O Nb O O O Nb Sr O O O O Sr Nb O O O Nb O Sr O O Sr O Nb O O O Nb Sr O O O O Sr Nb O O O Nb O Sr O O Sr O Nb O O O Nb Sr O O O O Sr Nb O O O Nb O Sr O O Sr O Nb O O O Nb Sr O O O O Sr Nb O O O Nb O Sr O", "substrate_atoms": 96, "positions_from_the_learned_potential_A": [[2.11, 2.13, 6.6], [0.75, 5.12, 6.6], [0.08, 2.99, 7.32], [2.79, 0.01, 7.32], [3.63, 3.77, 7.7], [4.98, 0.79, 7.7], [2.11, 0.09, 9.45], [0.76, 3.07, 9.45], [0.0, 0.93, 10.01], [2.87, 3.91, 10.01], [3.63, 1.74, 10.62], [4.99, 4.72, 10.62], [2.12, 3.93, 12.26], [0.75, 0.95, 12.26], [0.0, 4.74, 12.87], [2.87, 1.76, 12.87], [3.62, 5.56, 13.48], [4.99, 2.58, 13.48], [2.12, 1.79, 15.12], [0.75, 4.77, 15.12], [0.0, 2.6, 15.73], [2.87, 5.58, 15.73], [3.62, 3.42, 16.34], [4.99, 0.44, 16.34], [2.12, 5.61, 17.97], [0.75, 2.63, 17.97], [0.0, 0.46, 18.58], [2.87, 3.44, 18.58], [3.62, 1.28, 19.19], [4.99, 4.26, 19.19], [2.12, 3.47, 20.83], [0.75, 0.49, 20.83], [0.0, 4.28, 21.44], [2.87, 1.3, 21.44], [3.62, 5.1, 22.05], [4.99, 2.12, 22.05], [2.12, 1.32, 23.69], [0.76, 4.31, 23.68], [0.0, 2.14, 24.29], [2.88, 5.12, 24.29], [3.64, 2.97, 24.85], [4.99, 5.95, 24.85], [2.12, 5.25, 26.59], [0.77, 2.27, 26.59], [5.68, 0.07, 27.01], [2.96, 3.06, 26.97], [3.64, 0.95, 27.67], [5.0, 3.9, 27.65], [2.11, 8.09, 6.6], [0.75, 11.07, 6.6], [0.08, 8.95, 7.32], [2.79, 5.97, 7.32], [3.63, 9.73, 7.7], [4.98, 6.75, 7.7], [2.11, 6.05, 9.45], [0.76, 9.03, 9.45], [0.0, 6.89, 10.01], [2.87, 9.87, 10.01], [3.63, 7.7, 10.62], [4.99, 10.68, 10.62], [2.12, 9.89, 12.26], [0.75, 6.91, 12.26], [0.0, 10.7, 12.87], [2.87, 7.72, 12.87], [3.62, 11.52, 13.48], [4.99, 8.54, 13.48], [2.12, 7.75, 15.12], [0.75, 10.73, 15.12], [0.0, 8.56, 15.73], [2.87, 11.54, 15.73], [3.62, 9.38, 16.34], [4.99, 6.4, 16.34], [2.12, 11.57, 17.97], [0.75, 8.59, 17.97], [0.0, 6.42, 18.58], [2.87, 9.4, 18.58], [3.62, 7.24, 19.19], [4.99, 10.22, 19.19], [2.12, 9.43, 20.83], [0.75, 6.45, 20.83], [0.0, 10.24, 21.44], [2.87, 7.26, 21.44], [3.62, 11.06, 22.05], [4.99, 8.08, 22.05], [2.12, 7.29, 23.7], [0.76, 10.26, 23.7], [5.74, 8.1, 24.31], [2.88, 11.08, 24.31], [3.63, 8.93, 24.88], [4.99, 11.91, 24.87], [2.12, 11.2, 26.63], [0.76, 8.23, 26.63], [5.68, 6.02, 26.97], [2.95, 9.01, 27.01], [3.64, 6.85, 27.7], [4.98, 9.87, 27.73], [4.49, 1.95, 54.84], [0.12, 3.95, 54.16], [1.62, 1.95, 54.46], [3.19, 1.96, 53.58], [3.41, 3.94, 53.2], [5.24, 1.95, 52.18], [2.36, 1.95, 51.62], [0.61, 1.96, 50.72], [3.48, 3.95, 50.56], [0.74, 3.93, 50.48], [4.91, 1.94, 49.39], [2.04, 1.93, 48.95], [3.62, 3.93, 47.86], [0.6, 3.95, 47.8], [3.46, 1.99, 47.61], [5.22, 1.94, 46.71], [2.32, 1.94, 46.18], [0.62, 3.93, 45.15], [0.41, 1.95, 44.84], [4.64, 1.95, 43.84], [3.07, 3.94, 43.68], [1.62, 5.92, 43.43], [4.49, 3.94, 41.6], [0.2, 1.96, 41.35], [1.77, 3.94, 41.19], [3.28, 3.95, 40.18], [3.49, 1.95, 39.88], [5.2, 3.92, 38.85], [2.35, 3.93, 38.32], [0.59, 3.97, 37.42], [3.47, 5.94, 37.23], [0.74, 1.95, 37.17], [4.91, 3.93, 36.08], [2.04, 3.92, 35.64], [3.61, 5.91, 34.54], [0.61, 1.95, 34.48], [3.48, 3.93, 34.31], [5.24, 3.93, 33.43], [2.35, 3.91, 32.85], [0.56, 5.92, 31.83], [0.32, 3.93, 31.48], [4.46, 3.94, 30.66], [2.96, 1.93, 30.81], [1.58, 3.92, 30.15], [4.49, 5.92, 54.84], [0.12, 7.92, 54.16], [1.62, 5.93, 54.46], [3.19, 5.93, 53.58], [3.41, 7.91, 53.2], [5.24, 5.92, 52.18], [2.36, 5.92, 51.62], [0.61, 5.93, 50.72], [3.48, 7.92, 50.56], [0.74, 7.91, 50.48], [4.91, 5.92, 49.39], [2.04, 5.91, 48.95], [3.62, 7.91, 47.86], [0.6, 7.92, 47.8], [3.46, 5.97, 47.61], [5.22, 5.91, 46.71], [2.32, 5.91, 46.18], [0.62, 7.91, 45.15], [0.41, 5.92, 44.84], [4.64, 5.92, 43.84], [3.07, 7.92, 43.68], [1.62, 9.9, 43.43], [4.49, 7.91, 41.6], [0.2, 5.94, 41.35], [1.77, 7.91, 41.19], [3.28, 7.93, 40.18], [3.49, 5.92, 39.88], [5.2, 7.89, 38.85], [2.35, 7.9, 38.32], [0.59, 7.95, 37.42], [3.47, 9.91, 37.23], [0.74, 5.92, 37.17], [4.91, 7.9, 36.08], [2.04, 7.89, 35.64], [3.61, 9.89, 34.54], [0.61, 5.92, 34.48], [3.48, 7.9, 34.31], [5.24, 7.9, 33.43], [2.36, 7.91, 32.85], [0.53, 9.89, 31.85], [0.31, 7.91, 31.47], [4.47, 7.9, 30.63], [2.96, 5.93, 30.8], [1.58, 7.93, 30.16], [4.49, 9.9, 54.84], [0.12, 11.89, 54.16], [1.62, 9.9, 54.46], [3.19, 9.9, 53.58], [3.41, 11.89, 53.2], [5.24, 9.89, 52.18], [2.36, 9.9, 51.62], [0.61, 9.91, 50.72], [3.48, 11.89, 50.56], [0.74, 11.88, 50.48], [4.91, 9.89, 49.39], [2.04, 9.88, 48.95], [3.62, 11.88, 47.86], [0.6, 11.89, 47.8], [3.46, 9.94, 47.61], [5.22, 9.88, 46.71], [2.32, 9.89, 46.18], [0.62, 11.88, 45.15], [0.41, 9.9, 44.84], [4.64, 9.89, 43.84], [3.07, 11.89, 43.68], [1.62, 1.95, 43.43], [4.49, 11.88, 41.6], [0.2, 9.91, 41.35], [1.77, 11.89, 41.19], [3.28, 11.9, 40.18], [3.49, 9.89, 39.88], [5.2, 11.87, 38.85], [2.35, 11.87, 38.32], [0.59, 0.0, 37.42], [3.47, 1.96, 37.23], [0.74, 9.89, 37.17], [4.91, 11.87, 36.08], [2.04, 11.87, 35.64], [3.61, 1.94, 34.55], [0.61, 9.89, 34.47], [3.48, 11.88, 34.31], [5.24, 11.88, 33.43], [2.36, 11.88, 32.85], [0.54, 1.94, 31.83], [0.3, 11.87, 31.47], [4.46, 11.86, 30.64], [2.97, 9.89, 30.83], [1.56, 11.86, 30.15]], "relaxed_positions_A": [[2.11, 2.13, 6.6], [0.75, 5.12, 6.6], [0.08, 2.99, 7.32], [2.79, 0.01, 7.32], [3.63, 3.77, 7.7], [4.98, 0.79, 7.7], [2.11, 0.09, 9.45], [0.76, 3.07, 9.45], [0.0, 0.93, 10.01], [2.87, 3.91, 10.01], [3.63, 1.74, 10.62], [4.99, 4.72, 10.62], [2.12, 3.93, 12.26], [0.75, 0.95, 12.26], [0.0, 4.74, 12.87], [2.87, 1.76, 12.87], [3.62, 5.56, 13.48], [4.99, 2.58, 13.48], [2.12, 1.79, 15.12], [0.75, 4.77, 15.12], [0.0, 2.6, 15.73], [2.87, 5.58, 15.73], [3.62, 3.42, 16.34], [4.99, 0.44, 16.34], [2.12, 5.61, 17.97], [0.75, 2.63, 17.97], [0.0, 0.46, 18.58], [2.87, 3.44, 18.58], [3.62, 1.28, 19.19], [4.99, 4.26, 19.19], [2.12, 3.47, 20.83], [0.75, 0.49, 20.83], [0.0, 4.28, 21.44], [2.87, 1.3, 21.44], [3.62, 5.1, 22.05], [4.99, 2.12, 22.05], [2.12, 1.33, 23.69], [0.76, 4.31, 23.68], [-0.0, 2.13, 24.29], [2.88, 5.12, 24.28], [3.64, 2.99, 24.86], [4.98, 5.97, 24.86], [2.1, 5.23, 26.59], [0.77, 2.26, 26.6], [5.68, 0.06, 27.03], [2.94, 3.05, 26.97], [3.65, 0.99, 27.67], [4.98, 3.93, 27.65], [2.11, 8.09, 6.6], [0.75, 11.07, 6.6], [0.08, 8.95, 7.32], [2.79, 5.97, 7.32], [3.63, 9.73, 7.7], [4.98, 6.75, 7.7], [2.11, 6.05, 9.45], [0.76, 9.03, 9.45], [0.0, 6.89, 10.01], [2.87, 9.87, 10.01], [3.63, 7.7, 10.62], [4.99, 10.68, 10.62], [2.12, 9.89, 12.26], [0.75, 6.91, 12.26], [0.0, 10.7, 12.87], [2.87, 7.72, 12.87], [3.62, 11.52, 13.48], [4.99, 8.54, 13.48], [2.12, 7.75, 15.12], [0.75, 10.73, 15.12], [0.0, 8.56, 15.73], [2.87, 11.54, 15.73], [3.62, 9.38, 16.34], [4.99, 6.4, 16.34], [2.12, 11.57, 17.97], [0.75, 8.59, 17.97], [0.0, 6.42, 18.58], [2.87, 9.4, 18.58], [3.62, 7.24, 19.19], [4.99, 10.22, 19.19], [2.12, 9.43, 20.83], [0.75, 6.45, 20.83], [0.0, 10.24, 21.44], [2.87, 7.26, 21.44], [3.62, 11.06, 22.05], [4.99, 8.08, 22.05], [2.11, 7.29, 23.69], [0.76, 10.27, 23.7], [5.74, 8.1, 24.3], [2.88, 11.08, 24.31], [3.64, 8.95, 24.89], [4.99, 11.93, 24.89], [2.1, 11.19, 26.63], [0.76, 8.21, 26.63], [5.68, 6.02, 26.98], [2.94, 8.99, 27.01], [3.65, 6.89, 27.68], [4.96, 9.89, 27.74], [4.46, 1.95, 54.83], [0.08, 3.94, 54.15], [1.59, 1.95, 54.46], [3.15, 1.96, 53.57], [3.37, 3.94, 53.19], [5.21, 1.94, 52.17], [2.33, 1.95, 51.61], [0.58, 1.96, 50.71], [3.45, 3.94, 50.56], [0.71, 3.93, 50.48], [4.88, 1.94, 49.38], [2.01, 1.93, 48.95], [3.58, 3.93, 47.85], [0.56, 3.94, 47.79], [3.43, 1.99, 47.6], [5.19, 1.94, 46.7], [2.29, 1.94, 46.17], [0.58, 3.93, 45.14], [0.37, 1.95, 44.84], [4.61, 1.94, 43.83], [3.04, 3.94, 43.67], [1.59, 5.92, 43.42], [4.46, 3.94, 41.59], [0.16, 1.96, 41.34], [1.73, 3.94, 41.18], [3.25, 3.95, 40.18], [3.46, 1.95, 39.87], [5.17, 3.92, 38.85], [2.32, 3.92, 38.31], [0.56, 3.97, 37.41], [3.43, 5.93, 37.22], [0.71, 1.94, 37.16], [4.88, 3.93, 36.07], [2.01, 3.92, 35.64], [3.58, 5.91, 34.54], [0.58, 1.95, 34.47], [3.46, 3.93, 34.3], [5.2, 3.93, 33.42], [2.32, 3.92, 32.86], [0.57, 5.92, 31.83], [0.34, 3.93, 31.48], [4.48, 3.93, 30.66], [2.99, 1.92, 30.82], [1.59, 3.91, 30.13], [4.46, 5.92, 54.83], [0.08, 7.92, 54.15], [1.59, 5.92, 54.46], [3.15, 5.93, 53.57], [3.37, 7.91, 53.19], [5.21, 5.92, 52.17], [2.33, 5.92, 51.61], [0.58, 5.93, 50.71], [3.45, 7.92, 50.56], [0.71, 7.9, 50.48], [4.88, 5.91, 49.38], [2.01, 5.9, 48.95], [3.58, 7.9, 47.85], [0.56, 7.92, 47.79], [3.43, 5.96, 47.6], [5.19, 5.91, 46.7], [2.29, 5.91, 46.17], [0.58, 7.9, 45.14], [0.37, 5.92, 44.84], [4.61, 5.92, 43.83], [3.04, 7.91, 43.67], [1.59, 9.89, 43.42], [4.46, 7.91, 41.59], [0.16, 5.93, 41.34], [1.73, 7.91, 41.18], [3.25, 7.92, 40.18], [3.46, 5.92, 39.87], [5.17, 7.89, 38.85], [2.32, 7.9, 38.31], [0.56, 7.94, 37.41], [3.43, 9.91, 37.22], [0.71, 5.92, 37.16], [4.88, 7.9, 36.07], [2.01, 7.89, 35.64], [3.59, 9.89, 34.54], [0.59, 5.92, 34.47], [3.46, 7.9, 34.3], [5.2, 7.9, 33.41], [2.33, 7.91, 32.85], [0.55, 9.89, 31.86], [0.34, 7.91, 31.47], [4.49, 7.9, 30.63], [2.99, 5.93, 30.78], [1.59, 7.94, 30.15], [4.46, 9.89, 54.83], [0.08, 11.89, 54.15], [1.59, 9.9, 54.46], [3.15, 9.9, 53.57], [3.37, 11.88, 53.19], [5.21, 9.89, 52.17], [2.33, 9.89, 51.61], [0.58, 9.9, 50.71], [3.45, 11.89, 50.56], [0.71, 11.88, 50.48], [4.88, 9.89, 49.38], [2.01, 9.88, 48.95], [3.58, 11.88, 47.85], [0.56, 11.89, 47.79], [3.43, 9.94, 47.6], [5.19, 9.88, 46.7], [2.29, 9.88, 46.17], [0.58, 11.88, 45.14], [0.37, 9.9, 44.84], [4.61, 9.89, 43.83], [3.04, 11.89, 43.67], [1.59, 1.95, 43.42], [4.46, 11.88, 41.59], [0.16, 9.91, 41.34], [1.73, 11.88, 41.18], [3.25, 11.9, 40.18], [3.46, 9.89, 39.87], [5.17, 11.86, 38.85], [2.32, 11.87, 38.31], [0.56, -0.0, 37.41], [3.43, 1.96, 37.22], [0.71, 9.89, 37.16], [4.88, 11.87, 36.07], [2.01, 11.86, 35.64], [3.59, 1.94, 34.54], [0.58, 9.89, 34.48], [3.46, 11.88, 34.31], [5.2, 11.88, 33.42], [2.33, 11.87, 32.85], [0.56, 1.94, 31.84], [0.33, 11.87, 31.48], [4.48, 11.86, 30.64], [3.0, 9.89, 30.85], [1.58, 11.85, 30.14]], "largest_force_eV_per_A": 0.038}, "notes_on_the_results": {"warnings": ["The comparison with measurements had no search of the whole zone, and took every spin–orbit shift from r²SCAN, so it doesn't test how the edges of FeSe₂ and Sr₂Nb₂O₇ are found here."]}, "run_times": ["structure search with the learned potential PET-MAD and D3 (228 atoms): 505 s on 16 vCPUs (AMD EPYC).", "r²SCAN+rVV10 potentials and edges of a bulk crystal in our DFT code, 2 runs (6 to 22 atoms): 6 to 8 s each on 16 vCPUs (AMD EPYC).", "HSE06 band edges of a bulk crystal in our DFT code (6 atoms): 12 s on 16 vCPUs (AMD EPYC).", "HSE06 band edges of a bulk crystal in our DFT code (22 atoms): 18 s on 60 vCPUs (AMD EPYC).", "r²SCAN+rVV10 relaxation of a slab in our DFT code, 3 runs (96 to 228 atoms): 189 to 2,261 s each on 16 vCPUs (Intel Xeon).", "r²SCAN+rVV10 single point of a slab in our DFT code, 3 runs (96 to 228 atoms): 98 to 517 s each on 16 vCPUs (Intel Xeon).", "HSE06 band edges of FeSe₂, at listed points and over the zone, in our DFT code (6 atoms): 11 s on 16 vCPUs (AMD EPYC).", "HSE06 band edges of Sr₂Nb₂O₇, at listed points and over the zone, in our DFT code (22 atoms): 27 s on 16 vCPUs (AMD EPYC)."]}